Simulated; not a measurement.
{"formula": "CuTc2O8", "space_group": "P-1", "property": "effective masses", "method": {"name": "r²SCAN+rVV10 without spin–orbit coupling or phonons, as the bare bands' conductivity masses, averaged over each edge's carriers at 300 K", "program": "The DFT code and BoltzTraP2 26.3.1"}, "notes": ["A carrier's mass is the harmonic mean over directions.", "The distance to the next band is the least at one k-point, among the states within 0.1 eV of the edge.", "The moments are held in their order, which a real crystal may have lost at 300 K. Another order, even of nearly the same energy, can halve or double a heavy mass.", "Values are capped at 50 mₑ. A heavier mass is only rough, and the interpolation's noise can make it far too light.", "The remaining notes are on the crystal's structure and ground state.", "Without a U, the gap in r²SCAN+rVV10 of a compound with moments on an open d shell can be several times too narrow.", "r²SCAN+rVV10 can choose the wrong magnetic order, or give one to a crystal that really has none."], "caution": "Some of these results are doubtful; see the notes after them.", "structure": {"cell": {"a": 5.477, "b": 5.625, "c": 5.697, "alpha": 92.9, "beta": 90.32, "gamma": 117.38}, "sites": [["Cu", "1a", 0, 0, 0], ["Tc", "2i", 0.3426, 0.7032, 0.7143], ["O", "2i", 0.16, 0.8858, 0.7496], ["O", "2i", 0.2088, 0.4306, 0.8786], ["O", "2i", 0.317, 0.086, 0.2005], ["O", "2i", 0.322, 0.6096, 0.4253]], "relaxed_in": "r²SCAN+rVV10", "starting_structure": "a guess, made by putting other elements into another crystal's structure, and relaxing or resizing it with learned potentials"}, "values": {"electron_mass_mₑ": 11, "electron_masses_by_direction_mₑ": {"at 2° from a": 4.3, "at 2° from c": 47, "at 2° from the normal to the ac plane": "over 50"}, "electron_mass_within_layers_mₑ": 8.3, "electron_density_of_states_mass_mₑ": 19, "effective_density_of_conduction_states_at_300_K_per_cm3": 2.1e+21, "distance_to_the_next_conduction_band_of_its_spin_eV": 1.2, "hole_mass_mₑ": 14, "hole_masses_by_direction_mₑ": {"at 19° from [01−1]": 5.8, "at 24° from [111]": 40, "at 9° from [1−1−1]": "over 50"}, "hole_mass_within_layers_mₑ": 14, "hole_density_of_states_mass_mₑ": 13, "effective_density_of_valence_states_at_300_K_per_cm3": 1.2e+21, "distance_to_the_next_valence_band_of_its_spin_eV": 0.36}, "ground_state": {"method": "r²SCAN+rVV10", "program": "dft", "energy_above_hull_meV_per_atom": 0, "magnetic_order": "antiferromagnetic"}, "notes_on_the_results": {"notes": ["Electrons: 4.29 mₑ at 2° from a, 46.9 at 2° from c and 130 at 2° from the normal to the ac plane, with a harmonic mean of 11.5. Within the layers the mass runs from 4.29 mₑ along a to 130 at 4° from the normal to the ac plane, with a harmonic mean of 8.31, or 7.91 with the heavier counted as 50. Their density-of-states mass, with all bands and valleys, is 18.9 mₑ. At the edge's own wavevector, the next band of its spin lies 1.34 eV higher. Among the states within 0.1 eV of the edge, that vertical distance falls to about 1.20 eV.", "Holes: 5.83 mₑ at 19° from [01−1], 39.5 at 24° from [111] and 90 at 9° from [1−1−1], with a harmonic mean of 14.4. Within the layers the mass runs from 7.86 mₑ at 6° from the normal to the ac plane to 52 at 5° from a, with a harmonic mean of 13.7, or 13.6 with the heavier counted as 50. Their density-of-states mass, with all bands and valleys, is 13.5 mₑ. At the edge's own wavevector, the next band of its spin lies 0.45 eV lower. Among the states within 0.1 eV of the edge, that vertical distance falls to about 0.36 eV.", "The gap of these bands, 1.29 eV, is well under HSE06's, 3.74, but HSE06 can overstate the gaps of such compounds, so either may be the nearer.", "The magnetic cell is twice as large as the crystal's primitive cell. That folds the bands, so the next band can be the same one, brought from another wavevector."], "on_the_method": {"known_error": "We have no test on magnets or on bands as narrow as its electrons' and holes', whose masses depend strongly on the functional, and whose real carriers often hop as small polarons."}}, "run_times": {"this_property": ["r²SCAN+rVV10 single point with band energies, 5 runs (22 atoms, 160 k-points, spin-polarised): from 65 s (bands at 1 k-point) to 2.4 min (bands at 299 k-points) on 16 vCPUs (Intel Xeon), summing to 8.5 min.", "BoltzTraP2, band interpolation and Boltzmann transport (22 atoms, 6 bands, 361 irreducible k-points): 5 s on 4 vCPUs (AMD EPYC).", "Together these used 2.3 vCPU-hours."]}}